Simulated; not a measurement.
{"reaction": "Mo(CH2CHCH2)Cp(CO)2 + SiH2Cl2 → MoCpCl(CO)2 + SiH2ClCH2CHCH2", "what": "Exchange of ligands in the gas: CH2CHCH2 on Mo changes places with Cl on the Si of SiH2Cl2.", "abbreviations": {"Cp": "cyclopentadienyl, C5H5", "CH2CHCH2": "allyl"}, "about": "One reaction of two uncharged molecules in the gas. The first is a precursor for atomic layer or chemical vapour deposition, a fragment of one or the product of its earlier exchanges, and the other a co-reactant, etchant, by-product or radical that it may meet. Such reactions run where doses overlap, and are only analogues of those on a surface. The reaction was listed by rule, so the same pair may react faster in another way, and its molecules may never have been made. Each is taken as a monomer, though some, such as BH3 and many of Al's, dimerise. Formulas show which atoms are joined, and no multiple bonds.", "method": {"program": "PySCF 2.15.1, in Gaussian basis sets with density fitting. Elements beyond Kr have scalar-relativistic core potentials, and lighter ones no relativity.", "search": "The learned potential OrbMol-v2 searched each molecule's shapes, conformers and spins. It sought the path from random guesses with the bonds half made, and by drawing the free molecules together, and followed each saddle down on both sides. Isomers of one complex are taken to interconvert freely.", "structures": "The lowest few forms of each molecule and the lowest path's saddles were relaxed in ωB97X-D3(BJ), in def2-TZVP with def2-SVP on C and H. So were that path's intermediates, and the reactants' complex and the deepest one where the potential binds them by over 34 kJ/mol, in one whole spin. That functional also gave the harmonic vibrations (by finite differences), the dipoles, the Mayer bond orders and the Hirshfeld charges, whose free atoms are spherical, spin-restricted Hartree–Fock ones.", "energies": "Single points on those structures in def2-TZVPD, with no counterpoise correction. ωB97M-V is the main method, and each molecule has the spin that is lowest in it. Open shells are unrestricted, and so is a singlet saddle, pair's complex or molecule with a partly filled d shell, where ωB97X-D3(BJ) finds that lower. Those states were tested for stability only in that functional, from which the others start. The d⁰ molecules of Cr, Ru and Os were tested too, unless a doubt says otherwise, but are taken as open shells only where all four functionals prefer that by 8 kJ/mol or more, since exact exchange favours it. Other singlet molecules are restricted and untested. r²SCAN has no exact exchange, and usually puts barriers too low. Spin–orbit coupling is left out, but for the levels of free O, OH and halogen atoms, which are from separate first-order PBE0 runs in our DFT code.", "thermal_terms": "Ideal gases at 1 bar, of rigid rotors with unscaled harmonic vibrations, each in one conformer. The entropy of modes under about 100 cm⁻¹ is damped by Grimme's formula. All the methods share these terms.", "rates": "Transition-state theory from the free reactants over each saddle, with Eckart's tunnelling. That is in series with their meeting, as hard spheres 5 Å across, and with the products' parting, by detailed balance with such a meeting (or for a single product, with its falling apart at kT/h). They're forward rates, in the limit of high pressure, with any complex in a steady state. An error of 10 kJ/mol changes one eightfold at 300 °C. The shared entropies' error can be tenfold too, and isn't in the spread."}, "known_errors": ["Against measurements on small molecules, ωB97M-V missed three of our five marks. Its reaction enthalpies are off by 7 kJ/mol on average (8%) in 27 cases with no transition metal, which passed, and by 20 (24%) in 14 with one, which missed. Its 16 rates of abstraction are off threefold on average, which passed. Its 12 other rates are off twentyfold, and their changes between like cases by 106%, which missed. The worst are its only two of transition metals: Ti(NMe2)4 with NH3 is ten million times too slow, for no known reason, and Fe(CO)4 with H2, which changes spin, 20,000 times too fast. Its 20 activation energies are off by 7 kJ/mol (42%), which missed. In that order CCSD(T), which lacks that Ti case, is off by 6%, 16%, elevenfold, eightfold and 21%. Four more cases have no calculated rate. Nearly all the rates are of silanes and germanes, and none is of Mo, W, Ru, Rh or Ir, nor of an exchange between centres, a silylation, an addition to an oxo or a transfer of O.", "In 47 random cases with a rate, most of them small, a separate search from other random starts gave one over ten times higher in 1 (2%), by 300,000 times, and over ten times lower in 2.", "DFT refines only the potential's lowest saddle for a stage, unless that fails. "], "molecules": {"Mo(CH2CHCH2)Cp(CO)2": {"spin": "singlet", "reacting_bonds": ["Mo–C 2.20 Å, order 0.59; summed over that group's 3 donor atoms, 1.98"], "charges_e": ["Mo +0.38"], "dipole_D": 3.95, "symmetry_number": 1}, "SiH2Cl2": {"spin": "singlet", "reacting_bonds": ["Si–Cl 2.04 Å, order 1.18"], "charges_e": ["Si +0.35"], "dipole_D": 1.23, "symmetry_number": 2}, "MoCpCl(CO)2": {"spin": "singlet", "other_spins_over_it_kJ_mol": {"triplet": {"ωB97M-V": 5.5, "PW6B95-D3(BJ)": 12.5, "PBE0-D3(BJ)": 7.4, "r²SCAN-D4": 6.7}}, "reacting_bonds": ["Mo–Cl 2.31 Å, order 0.99"], "charges_e": ["Mo +0.41"], "dipole_D": 5.04, "symmetry_number": 1}, "SiH2ClCH2CHCH2": {"spin": "singlet", "reacting_bonds": ["Si–C 1.87 Å, order 1.05"], "charges_e": ["Si +0.34"], "dipole_D": 1.69, "symmetry_number": 1}}, "reaction_enthalpy_at_298_K_kJ_mol": {"ωB97M-V": 99.9, "PW6B95-D3(BJ)": 106.3, "PBE0-D3(BJ)": 109.7, "r²SCAN-D4": 105.5, "range": "9.8 kJ/mol, 9% of their mean size", "signs": "agree"}, "of_which_zero_point_kJ_mol": -6.0, "reaction_entropy_at_298_K_J_mol_K": 45.2, "ωB97M-V_reaction_free_energy_at_1_bar_kJ_mol": {"100 °C": 83.7, "200 °C": 80.1, "300 °C": 76.7, "400 °C": 73.4}, "paths": [{"whole_spin": "singlet", "tries": 208, "path": "The lowest found. A lower one may exist.", "stages": [{"saddle_between": "the reactants' complex and the products' complex, by descents on the potential, whose saddle is like this one", "imaginary_mode_cm-1": "127i", "enthalpy_over_the_free_reactants_at_298_K_kJ_mol": {"ωB97M-V": 143.3, "PW6B95-D3(BJ)": 143.7, "PBE0-D3(BJ)": 141.5, "r²SCAN-D4": 143.0, "range": "2.2 kJ/mol, 2% of their mean size", "signs": "agree"}, "of_which_zero_point_kJ_mol": 3.2, "entropy_at_298_K_J_mol_K": -183.4, "parting": ["Mo–C 2.17 Å, order 0.76; summed over that group's 3 donor atoms, 1.51", "Si–Cl 2.72 Å, order 0.33"], "forming": ["Mo–Cl 3.37 Å, order 0.20", "Si–C 1.90 Å, order 0.94"], "other_bonds_between_the_two": ["C–Cl 2.55 Å, order 0.19"], "charge_on_the_first_reactants_atoms_e": 0.42, "structure_Å": "Mo 0.00 0.00 0.00; C -1.26 1.93 -0.04; H -1.51 2.09 -1.09; H -2.07 2.04 0.68; C 0.06 2.12 0.43; H 0.18 2.41 1.47; C 1.24 2.34 -0.48; H 2.12 2.61 0.12; H 1.51 1.42 -1.06; C 1.34 -0.11 1.93; H 1.56 0.74 2.57; C 2.16 -0.58 0.87; H 3.08 -0.12 0.53; C 1.55 -1.72 0.29; H 1.94 -2.31 -0.54; C 0.34 -1.98 1.00; H -0.34 -2.82 0.84; C 0.20 -0.97 2.02; H -0.59 -0.92 2.77; C -1.90 -0.39 0.09; O -3.02 -0.66 0.19; C -0.32 -0.82 -1.86; O -0.51 -1.58 -2.69; Cl 1.67 5.36 -0.83; Si 0.96 3.63 -1.85; H 1.90 3.52 -2.97; H -0.42 4.03 -2.12; Cl -0.03 1.40 -3.07"}], "lowest_complexes_found": [{"what": "the products' complex", "enthalpy_over_the_free_reactants_at_298_K_kJ_mol": {"ωB97M-V": 11.4, "PW6B95-D3(BJ)": 17.5, "PBE0-D3(BJ)": 14.4, "r²SCAN-D4": 17.4, "range": "6.1 kJ/mol, 40% of their mean size", "signs": "agree"}, "entropy_at_298_K_J_mol_K": -169.7, "parting": ["Mo–C 2.26 Å, order 0.68; summed over that group's 3 donor atoms, 1.27", "Si–Cl 4.69 Å, order 0.00"], "forming": ["Mo–Cl 2.49 Å, order 0.86", "Si–C 1.86 Å, order 1.07"], "charge_on_the_first_reactants_atoms_e": 0.27}]}], "rates": {"°C": [100, 200, 300, 400], "log10_rate_constant_cm3_per_molecule_and_s": {"ωB97M-V": [-36.1, -31.8, -28.9, -26.9], "PW6B95-D3(BJ)": [-36.2, -31.8, -28.9, -26.9], "PBE0-D3(BJ)": [-35.9, -31.6, -28.7, -26.7], "r²SCAN-D4": [-36.1, -31.7, -28.9, -26.8], "range": [0.3, 0.2, 0.2, 0.2]}, "ωB97M-V_log10_chance_per_collision": [-26.5, -22.2, -19.4, -17.4], "ωB97M-V_limited_at_300_°C_by": "a saddle", "ωB97M-V_tunnelling_factor_at_the_highest_saddle": [1.0, 1.0, 1.0, 1.0]}, "doubts": ["Some of these results are doubtful; see the notes after them."], "notes_on_the_results": {"doubts": ["On the potential the singlet saddle's descent towards the reactants stops in a strained form, about 125 kJ/mol over them. The way between the two wasn't sought, so the barrier may be higher."]}, "run_times": ["search over shapes, conformers and spins, with the learned potential OrbMol-v2, 4 runs (5 to 23 atoms): 13 to 249 s each on 4 vCPUs (AMD EPYC, Intel Xeon).", "ωB97X-D3(BJ) relaxations and vibrations, and single points in four functionals, in PySCF, 3 runs (12 to 23 atoms): 238 to 6,426 s each on 8 vCPUs (Intel Xeon).", "ωB97X-D3(BJ) relaxations and vibrations, and single points in four functionals, in PySCF (5 atoms): 66 s on 4 vCPUs (AMD EPYC).", "search for a reaction's path, with the learned potential OrbMol-v2, 2 runs (28 atoms): 1,079 to 1,926 s each on 16 vCPUs (AMD EPYC, Intel Xeon).", "ωB97X-D3(BJ) saddle search and vibrations, and single points in four functionals, in PySCF (28 atoms): 4,417 s on 16 vCPUs (AMD EPYC).", "ωB97X-D3(BJ) relaxation of a complex, its vibrations, and single points in four functionals, in PySCF (28 atoms): 8,328 s on 16 vCPUs (AMD EPYC)."]}